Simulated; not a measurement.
{"solid": "NiO2", "about": "A crystal that was tested as a rival to conductors in their atomic layer deposition. It may be unstable, or no solid at these temperatures. It was relaxed from a database's structure, with no shaking. No other forms were searched, so this needn't be the lowest or the usual one.", "method": "Plane-wave PAW DFT, with no Hubbard U or spin–orbit coupling. rev-vdW-DF2 made the structures, and the other functionals are single points on those. Each energy had a search for lower electronic states, and is extrapolated to no smearing. optB88-vdW is close kin to rev-vdW-DF2, so their agreement shows little, and RPBE has no dispersion, which leaves layered and molecular crystals strained or unbound. Every functional's thermal terms come from rev-vdW-DF2's harmonic phonons (by phonopy), at a fixed volume, with no electronic, magnetic or configurational entropy. Melting, sublimation and other changes of phase are ignored.", "lab_check": "This sort of solid hasn't been checked against measurements here.", "formation_in_eV_an_atom": {"from": "solid Ni and O₂ as an ideal gas at 1 bar", "static_energy": {"rev-vdW-DF2": -0.803, "r²SCAN+rVV10": -0.91, "optB88-vdW": -0.874, "RPBE": -0.549}, "agreement_on_that": "The methods agree on the sign, and range over 0.36 eV an atom, or 46% of their mean.", "enthalpy_at_298_K": {"rev-vdW-DF2": -0.785, "r²SCAN+rVV10": -0.892, "optB88-vdW": -0.856, "RPBE": -0.532}, "free_energy_at_200_°C": {"rev-vdW-DF2": -0.47, "r²SCAN+rVV10": -0.577, "optB88-vdW": -0.541, "RPBE": -0.217}, "free_energy_at_300_°C": {"rev-vdW-DF2": -0.404, "r²SCAN+rVV10": -0.512, "optB88-vdW": -0.475, "RPBE": -0.151}, "free_energy_at_400_°C": {"rev-vdW-DF2": -0.339, "r²SCAN+rVV10": -0.447, "optB88-vdW": -0.41, "RPBE": -0.086}}, "in_rev-vdW-DF2": {"space_group": "R-3m (166)", "volume_in_Å³_an_atom": 10.91, "shortest_distances_in_Å": {"Ni–Ni": 2.806, "Ni–O": 1.875, "O–O": 2.487}, "structure": {"cell": {"a_Å": 2.806, "b_Å": 2.806, "c_Å": 5.064, "alpha": 90.0, "beta": 106.086, "gamma": 60.0}, "fractional_positions": "Ni 0.0000 0.0000 0.0000; O 0.7978 0.6011 0.1967; O 0.2022 0.3989 0.8033"}, "phonons": {"atoms_in_the_supercell": 45, "highest_in_cm⁻¹_with_no_LO–TO_splitting": 641, "zero_point_energy_in_eV_an_atom": 0.083, "entropy_at_298_K_in_J/K_a_mole_of_formula_units": 39.7}}, "Kohn–Sham_gap_in_eV_on_the_k-mesh,_which_can_miss_the_band_edges_or_a_crossing": {"rev-vdW-DF2": 0.95, "r²SCAN+rVV10": 1.39, "optB88-vdW": 1.0, "RPBE": 1.03}, "run_times": ["rev-vdW-DF2 relaxation of a crystal (3 atoms): 9 s on 16 vCPUs (AMD EPYC).", "rev-vdW-DF2 single point, with a search for lower electronic states (3 atoms): 7 s on 16 vCPUs (AMD EPYC).", "r²SCAN+rVV10 single point, with a search for lower electronic states (3 atoms): 8 s on 16 vCPUs (AMD EPYC).", "optB88-vdW single point, with a search for lower electronic states (3 atoms): 6 s on 16 vCPUs (AMD EPYC).", "RPBE single point, with a search for lower electronic states (3 atoms): 4 s on 16 vCPUs (AMD EPYC).", "rev-vdW-DF2 forces for phonopy's finite displacements, in the DFT code (45 atoms): 25 s on 16 vCPUs (AMD EPYC)."]}